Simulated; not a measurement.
{"formula": "AgB4O6F", "space_group": "C2", "property": "phonon spectrum", "method": {"name": "harmonic phonons by finite displacements in r²SCAN+rVV10", "program": "The DFT code for the forces and phonopy 4.13 for the interpolation, with our own scripts for the force constants and sums", "known_error": "In our tests of r²SCAN on insulators without moments, the highest optical frequency at Γ, without any longitudinal shift, was typically 1.3% from the measured one (91 crystals) and the entropy at 298 K 1.2% (62), with nine in ten within about 6 and 4%, but one soft polar mode was 30% too low."}, "notes": ["The force constants are from frozen waves at 6 distinct wavevectors, on a superlattice that is at least 13 Å across.", "The LO–TO splitting is from Born charges and ε∞ found by perturbation theory with r²SCAN.", "The optical frequencies at Γ are without the shift of the longitudinal modes.", "The sums over the modes are given whether or not the crystal survives to each temperature, and leave out anharmonicity and thermal expansion.", "An instability between the calculated wavevectors could be missed, as could a weak one to a uniform strain.", "The Debye temperature is that of a Debye spectrum with the same mean frequency, and can lie far from the usual one, which rests on the sound waves.", "The dispersion's lines are in the reciprocal axes of the conventional cell, and run from Γ up to the wave that doubles the primitive cell. A point with * is interpolated, which is least sure for the lowest branches, and can make a real mode imaginary. At ζ = 0 the longitudinal modes have their shift for that direction.", "Wavevectors q are in the reciprocal axes of the conventional cell.", "The remaining notes are on the crystal's structure and ground state.", "r²SCAN+rVV10 puts Cu's and Ag's filled d levels too high, so such a compound's gap is typically 0.8 to 1.5 eV too narrow, and can close."], "caution": "Some of these results are doubtful; see the notes after them.", "values": {"has_imaginary_modes": null, "highest_frequency_cm-1": 1550, "optical_frequencies_at_gamma_cm-1": [37, 43, 47, 62, 80, 82, 90, 92, 112, 115, 122, 132, 136, 156, 170, 191, 196, 216, 224, 317, 319, 343, 348, 408, 410, 430, 433, 447, 449, 541, 542, 585, 586, 606, 606, 613, 616, 642, 654, 667, 674, 692, 711, 764, 766, 868, 869, 906, 913, 933, 936, 1005, 1010, 1023, 1024, 1081, 1086, 1251, 1252, 1336, 1341, 1365, 1368, 1378, 1382, 1414, 1440, 1472, 1477], "highest_longitudinal_frequency_at_gamma_cm-1": 1548, "frequencies_at_zone_boundary_cm-1": {"q = (0, 0, 1/2)": [19, 25, 32, 38, 51, 54, 63, 89, 91, 96, 105, 108, 116, 127, 131, 132, 153, 172, 189, 198, 209, 214, 318, 319, 344, 347, 407, 411, 430, 432, 448, 448, 541, 543, 585, 586, 606, 609, 613, 617, 647, 651, 666, 678, 714, 722, 765, 766, 869, 875, 910, 911, 934, 935, 1005, 1017, 1022, 1064, 1081, 1094, 1251, 1253, 1339, 1340, 1363, 1370, 1379, 1383, 1416, 1439, 1475, 1481], "q = (1, 0, 1/2)": [32, 41, 67, 68, 75, 76, 92, 92, 101, 103, 110, 110, 120, 132, 138, 153, 186, 187, 213, 220, 258, 272, 289, 290, 335, 338, 402, 403, 425, 427, 454, 455, 515, 515, 550, 555, 623, 624, 637, 640, 641, 659, 685, 693, 696, 704, 750, 756, 786, 788, 932, 933, 984, 989, 1000, 1003, 1036, 1050, 1099, 1131, 1252, 1254, 1337, 1350, 1361, 1363, 1404, 1417, 1427, 1436, 1503, 1528], "q = (1, 0, 0)": [33, 46, 48, 68, 68, 74, 79, 85, 88, 96, 108, 118, 120, 130, 142, 156, 184, 196, 217, 226, 262, 267, 287, 292, 333, 340, 402, 404, 425, 427, 453, 455, 514, 516, 551, 554, 622, 626, 636, 639, 642, 661, 684, 690, 697, 702, 752, 752, 786, 788, 931, 935, 985, 989, 1000, 1003, 1041, 1048, 1113, 1114, 1252, 1254, 1334, 1350, 1361, 1367, 1405, 1416, 1420, 1436, 1507, 1541], "q = (1/2, 1/2, 1/2)": [35, 42, 54, 68, 74, 77, 92, 100, 102, 104, 107, 113, 127, 130, 146, 153, 175, 183, 214, 229, 262, 283, 306, 319, 343, 348, 381, 390, 403, 410, 457, 464, 515, 527, 547, 550, 608, 621, 627, 647, 661, 665, 680, 683, 694, 699, 764, 773, 786, 797, 900, 909, 956, 965, 1010, 1017, 1048, 1062, 1119, 1137, 1280, 1288, 1315, 1332, 1363, 1385, 1399, 1420, 1428, 1467, 1479, 1485], "q = (1/2, 1/2, 0)": [37, 42, 49, 58, 64, 71, 74, 85, 100, 103, 109, 122, 126, 132, 148, 157, 176, 182, 221, 236, 262, 282, 306, 319, 342, 349, 381, 390, 403, 410, 456, 464, 515, 526, 547, 550, 607, 623, 627, 645, 657, 665, 679, 683, 690, 698, 764, 772, 787, 796, 899, 909, 951, 970, 1008, 1018, 1048, 1062, 1119, 1137, 1280, 1288, 1310, 1336, 1363, 1384, 1397, 1420, 1431, 1463, 1492, 1501]}, "dispersion_cm-1": {"(ζ, 0, 0)": {"ζ = 0": [0, 0, 0, 37, 43, 47, 62, 80, 82, 90, 92, 112, 122, 126, 132, 139, 156, 170, 191, 196, 216, 224, 317, 319, 343, 348, 408, 410, 430, 433, 447, 449, 541, 542, 585, 588, 606, 612, 613, 616, 643, 654, 667, 681, 692, 711, 766, 766, 868, 871, 906, 913, 936, 948, 1008, 1010, 1024, 1029, 1086, 1119, 1251, 1253, 1340, 1341, 1365, 1378, 1378, 1414, 1435, 1450, 1477, 1547], "ζ = 1/2*": [25, 43, 51, 53, 61, 65, 76, 83, 89, 96, 104, 116, 123, 129, 138, 149, 172, 182, 197, 213, 219, 225, 309, 311, 339, 347, 409, 412, 423, 425, 457, 457, 537, 538, 552, 554, 605, 611, 628, 640, 642, 660, 679, 681, 694, 710, 763, 764, 816, 822, 917, 924, 971, 980, 1005, 1009, 1024, 1036, 1101, 1117, 1251, 1253, 1334, 1346, 1364, 1368, 1399, 1409, 1429, 1442, 1493, 1546], "ζ = 1": [33, 46, 48, 68, 68, 74, 79, 85, 88, 96, 108, 118, 120, 130, 142, 156, 184, 196, 217, 226, 262, 267, 287, 292, 333, 340, 402, 404, 425, 427, 453, 455, 514, 516, 551, 554, 622, 626, 636, 639, 642, 661, 684, 690, 697, 702, 752, 752, 786, 788, 931, 935, 985, 989, 1000, 1003, 1041, 1048, 1113, 1114, 1252, 1254, 1334, 1350, 1361, 1367, 1405, 1416, 1420, 1436, 1507, 1541]}, "(0, ζ, 0)": {"ζ = 0": [0, 0, 0, 37, 43, 47, 62, 79, 82, 90, 92, 113, 115, 130, 136, 137, 160, 170, 191, 196, 216, 224, 318, 319, 343, 348, 408, 411, 430, 435, 447, 449, 541, 542, 586, 586, 606, 606, 616, 616, 643, 654, 667, 674, 692, 711, 764, 766, 868, 869, 906, 922, 933, 938, 1005, 1013, 1023, 1043, 1081, 1087, 1252, 1336, 1341, 1354, 1368, 1370, 1382, 1400, 1440, 1465, 1472, 1499], "ζ = 1/2*": [33, 43, 55, 57, 65, 74, 74, 88, 101, 105, 107, 126, 138, 140, 145, 159, 194, 199, 217, 219, 249, 249, 317, 320, 345, 349, 383, 386, 407, 409, 462, 463, 518, 519, 562, 563, 599, 599, 628, 633, 658, 665, 679, 693, 700, 702, 766, 768, 782, 788, 908, 912, 951, 966, 1007, 1020, 1051, 1056, 1128, 1132, 1280, 1287, 1313, 1345, 1360, 1383, 1402, 1412, 1428, 1461, 1496, 1498], "ζ = 1": [33, 46, 48, 68, 68, 74, 79, 85, 88, 96, 108, 118, 120, 130, 142, 156, 184, 196, 217, 226, 262, 267, 287, 292, 333, 340, 402, 404, 425, 427, 453, 455, 514, 516, 551, 554, 622, 626, 636, 639, 642, 661, 684, 690, 697, 702, 752, 752, 786, 788, 931, 935, 985, 989, 1000, 1003, 1041, 1048, 1113, 1114, 1252, 1254, 1334, 1350, 1361, 1367, 1405, 1416, 1420, 1436, 1507, 1541]}, "(0, 0, ζ)": {"ζ = 0": [0, 0, 0, 38, 43, 47, 71, 82, 84, 90, 92, 112, 116, 122, 132, 137, 156, 171, 191, 196, 216, 224, 317, 319, 343, 348, 408, 410, 430, 433, 447, 449, 541, 543, 585, 586, 606, 609, 613, 617, 645, 654, 667, 675, 711, 725, 764, 766, 868, 874, 909, 913, 933, 936, 1010, 1013, 1024, 1061, 1086, 1092, 1251, 1252, 1338, 1341, 1365, 1368, 1378, 1384, 1414, 1440, 1477, 1479], "ζ = 1/4*": [13, 15, 34, 40, 43, 48, 66, 82, 89, 96, 101, 108, 116, 124, 131, 136, 154, 172, 190, 197, 213, 219, 318, 319, 343, 348, 407, 411, 430, 432, 447, 448, 541, 543, 585, 586, 606, 609, 613, 617, 646, 653, 666, 676, 712, 724, 764, 766, 868, 874, 909, 912, 934, 936, 1007, 1015, 1023, 1062, 1083, 1093, 1251, 1252, 1338, 1341, 1364, 1369, 1378, 1384, 1415, 1439, 1476, 1481], "ζ = 1/2": [19, 25, 32, 38, 51, 54, 63, 89, 91, 96, 105, 108, 116, 127, 131, 132, 153, 172, 189, 198, 209, 214, 318, 319, 344, 347, 407, 411, 430, 432, 448, 448, 541, 543, 585, 586, 606, 609, 613, 617, 647, 651, 666, 678, 714, 722, 765, 766, 869, 875, 910, 911, 934, 935, 1005, 1017, 1022, 1064, 1081, 1094, 1251, 1253, 1339, 1340, 1363, 1370, 1379, 1383, 1416, 1439, 1475, 1481]}}, "density_of_states": {"bin_width_cm-1": 100, "percent_of_modes": [13, 13, 6, 7, 6, 6, 12, 6, 2, 5, 6, 2, 3, 7, 6, 1]}, "mean_frequency_cm-1": 628, "mean_frequency_by_element_cm-1": {"Ag": 78, "B": 909, "O": 581, "F": 331}, "debye_temperature_of_the_mean_frequency_K": 1204, "widest_gap_cm-1": 114, "branch_groups": [{"branches": 26, "range_cm-1": [0, 349], "kinetic_energy_percent": {"O": 52, "Ag": 23, "F": 14, "B": 11}}, {"branches": 4, "range_cm-1": [379, 436], "kinetic_energy_percent": {"O": 72, "B": 16, "F": 11}}, {"branches": 2, "range_cm-1": [447, 465], "kinetic_energy_percent": {"O": 80, "B": 12}}, {"branches": 14, "range_cm-1": [513, 726], "kinetic_energy_percent": {"B": 46, "O": 45}}, {"branches": 4, "range_cm-1": [739, 875], "kinetic_energy_percent": {"O": 80, "B": 16}}, {"branches": 4, "range_cm-1": [883, 989], "kinetic_energy_percent": {"O": 49, "B": 46}}, {"branches": 4, "range_cm-1": [999, 1069], "kinetic_energy_percent": {"B": 58, "O": 38}}, {"branches": 2, "range_cm-1": [1081, 1137], "kinetic_energy_percent": {"O": 63, "B": 36}}, {"branches": 12, "range_cm-1": [1251, 1550], "kinetic_energy_percent": {"B": 69, "O": 31}}], "zero_point_energy_meV_per_atom": 116.8, "vibrational_free_energy_meV_per_atom": {"50 K": 116, "100 K": 114, "200 K": 106, "298 K": 92, "600 K": 23, "1000 K": -116}, "vibrational_entropy_J_per_K_mol_atoms": {"50 K": 2.1, "100 K": 5.5, "200 K": 11.1, "298 K": 15.9, "600 K": 27.7, "1000 K": 38.6}, "isochoric_heat_capacity_J_per_K_mol_atoms": {"50 K": 3.4, "100 K": 6.3, "200 K": 10.4, "298 K": 13.7, "600 K": 19.8, "1000 K": 22.7}, "isochoric_specific_heat_at_298_K_J_per_g_K": 0.619, "mean_on_site_force_constant_N_per_m": {"Ag": 50, "B": 640, "O": 471, "F": 204}, "rms_displacement_along_one_axis_at_298_K_Å": null, "rms_displacement_along_one_axis_at_0_K_Å": null, "rms_displacement_by_axis_at_298_K_Å": null}, "structure": {"cell": {"a": 11.345, "b": 6.531, "c": 7.584, "beta": 108.42}, "sites": [["Ag", "4c", 0.1436, 0, 0.2242], ["B", "4c", 0.0629, 0.3139, 0.8297], ["B", "4c", 0.0999, 0.6663, 0.7857], ["B", "4c", 0.1171, 0.5424, 0.2965], ["B", "4c", 0.1958, 0.0162, 0.8097], ["O", "4c", 0.0231, 0.7056, 0.2695], ["O", "4c", 0.0603, 0.3497, 0.209], ["O", "4c", 0.1015, 0.1134, 0.8569], ["O", "4c", 0.1451, 0.4699, 0.8368], ["O", "4c", 0.1903, 0.8073, 0.7954], ["O", "4c", 0.2113, 0.6216, 0.2229], ["F", "4c", 0.1694, 0.5046, 0.4889]], "relaxed_in": "r²SCAN+rVV10", "starting_structure": "a guess, made by putting other elements into another crystal's structure, and relaxing or resizing it with learned potentials"}, "ground_state": {"method": "r²SCAN+rVV10", "program": "dft", "energy_above_hull_meV_per_atom": 15, "magnetic_order": "none"}, "notes_on_the_results": {"notes": ["The zone's boundary is listed only where a wave doubles the cell. The softest mode there has 44% of its kinetic energy on Ag, 36% on O and 15% on B, and moves the atoms mostly along b.", "A mode at Γ or on the zone's boundary is too soft, beside the calculation's noise, to be sure of its frequency or that it's real, so the displacements are unsettled and may be far off, and the sums at 50 to 200 K are less sure than the rest."]}, "run_times": {"this_property": ["r²SCAN+rVV10 single point (24 atoms, 48 k-points): 22 s on 4 vCPUs (AMD EPYC).", "r²SCAN+rVV10 single point, 324 runs: from 6 s (24 atoms, 48 k-points) to 20 s (48 atoms, 24 k-points) on 16 vCPUs (AMD EPYC), summing to 75 min.", "r²SCAN DFPT permittivity and Born charges with their ground state (24 atoms, 36 k-points, further k-points of its own for the field's response): 16 s on 16 vCPUs (AMD EPYC).", "phonopy, phonon spectrum and thermal properties from given force constants (24 atoms): 19 s on 4 vCPUs (AMD EPYC).", "phonopy, phonon density of states from given force constants (24 atoms): 10 s on 4 vCPUs (AMD EPYC).", "phonopy, phonon dispersion from given force constants (24 atoms): 3 s on 4 vCPUs (AMD EPYC).", "Together these used 20 vCPU-hours."]}}